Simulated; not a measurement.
{"material": "Cmm2 V₂MoO₈(010) on R3m MoS₂(0001)", "family": "junctions of semiconductors and insulators", "design": {"substrate": "MoS2 R3m", "film": "V2MoO8", "fit": 1}, "method": "One abrupt interface between two stoichiometric slabs in vacuum, at 0 K, with the film strained to the substrate. Indices are on the axes of each space group's standard setting. Each crystal was relaxed beforehand in r²SCAN+rVV10 in VASP. The learned potential PET-MAD ranked its faces and endings, and with D3 chose the arrangement, and but for magnetic metals and some other magnets set the film's thinning and inner displacements and each slab's far face, which DFT holds as they are. r²SCAN+rVV10 in our DFT code (PAW, 480 eV, dipole correction) relaxed up to 6 Å on each side of the interface, and the same atoms of each slab alone, for up to three pairs of endings. The values are those of the pair with the highest work of separation less the cost of its two cuts, which is the potential's less what the bare slabs gain in DFT. Band edges are those of the unstrained bulk crystals in HSE06, plus any spin–orbit shift from r²SCAN in VASP, lined up by the atoms' potentials in each slab's middle, and followed to the interface along any field there.", "check_against_measurements": {"summary": "The valence offsets were compared with published measurements on 103 pairs, whatever face was measured, and the conduction offsets on 40, many of them derived from measured gaps. They were 0.91 and 0.93 eV off (root mean square). Half of the valence offsets were within 0.38 eV, but 19 missed by over 1 eV, and the worst by 3.9 eV. Sorted afterwards, those with a face that is said to be made neutral by a partly filled plane, or with a warning of a field, did no better than predicting no change, and those with a gap of over 6 eV were about 1.2 eV off. The work and the dipole are unchecked. About a fifth of the library was added after this comparison: most of its magnets, ordered alloys and semimetals, every crystal of over 24 atoms, and those with Pr, Nd or a noble gas.", "properties": {"valence offset": {"bar": "missed, with a mean error in a change of 0.92 eV, against a bar of 0.35 and 1.76 for predicting no change", "least_change_taken_as_resolved": "0.95 eV"}, "conduction offset": {"bar": "missed, with a mean error in a change of 0.70 eV, against a bar of 0.35 and 1.42 for predicting no change", "least_change_taken_as_resolved": "0.95 eV"}}}, "warnings": ["Nothing tests how far the two crystals would react in time, or whether this interface could be grown. Other faces, endings or oxygen contents can give very different values."], "caution": "Some of these results are doubtful; see the notes after them.", "substrate": {"formula": "MoS2", "space_group": "R3m", "lattice_lengths_A": [3.178, 3.178, 18.608], "face": "(0001)", "cells_in_the_ending": 1, "outer_planes_before_relaxing": "S, Mo at 1.6 Å", "on_the_relaxed_bare_face": "each element's outermost atom lies at a depth of 0.0 Å for S and 1.6 Å for Mo", "hse06_gap_eV": 1.41, "r2scan_rvv10_gap_without_spin_orbit_coupling_eV": 1.02, "spin_orbit_coupling_included": true, "bare_ionisation_energy_eV": 5.74, "bare_electron_affinity_eV": 4.32}, "film": {"formula": "V2MoO8", "space_group": "Cmm2", "lattice_lengths_A": [3.654, 19.198, 3.999], "face": "(010)", "cells_in_the_ending": 1, "outer_planes_before_relaxing": "O, VO at 0.4 Å, O at 2.1 Å", "on_the_relaxed_bare_face": "each element's outermost atom lies at a depth of 0.0 Å for O, 1.2 Å for V and 4.7 Å for Mo", "note": "The lattice lengths are the unstrained crystal's, and the bare levels the strained film's.", "hse06_gap_eV": 1.95, "r2scan_rvv10_gap_without_spin_orbit_coupling_eV": 1.01, "spin_orbit_coupling_included": true, "bare_ionisation_energy_eV": 8.82, "bare_electron_affinity_eV": 6.87}, "fit": "3 cells of V₂MoO₈(010) on 5 of MoS₂(0001), with [10-1] along [10-10], in 43.7 Å² and 159 atoms; the film is strained by +4.9% and −4.9% in the plane and −0.5% along its normal", "values": {"valence_offset_eV": -1.97, "conduction_offset_eV": -1.43, "work_of_separation_J_per_m2": 0.27, "shortest_distance_across_A": 2.96, "interface_dipole_eV": 1.12, "alignment": "a broken gap (type III), with the lower conduction edge in V₂MoO₈ and the higher valence edge in MoS₂"}, "standard_errors": {"valence_offset_eV": 0.2, "conduction_offset_eV": 0.2, "interface_dipole_eV": 0.2}, "definitions": {"valence_offset_eV": "The film's valence edge less the substrate's.", "conduction_offset_eV": "The film's conduction edge less the substrate's.", "work_of_separation_J_per_m2": "The energy to part the interface into two relaxed slabs, with the film still strained.", "shortest_distance_across_A": "The shortest distance between an atom of the substrate and one of the film.", "interface_dipole_eV": "How far joining raises the film's levels against the substrate's, from where a common vacuum level puts them.", "standard_errors": "Rough allowances for tied endings, a field in a slab, charge in r²SCAN's bands or a semimetal's gap on the k-mesh. They aren't statistical, and leave out the method's own error."}, "search": ["the learned potential PET-MAD, with D3's dispersion, relaxed 32 placings, and has a work of separation of 0.43 J/m² for this one", "MoS₂ ends, before relaxing and in one cell of its face, in S, Mo at 1.6 Å", "V₂MoO₈ ends, before relaxing and in one cell of its face, in O, VO at 0.4 Å, O at 2.1 Å"], "other_endings": [], "bonding": "shortest distance across 2.96 Å (O–S, the film's atom first); contacts within 1.17 times their covalent radii and 0.7 Å of both atoms' shortest: none", "structure": {"cell_A": [[0.0, 5.504, 0.0], [-7.944, -2.752, 0.0], [0.0, 0.0, 64.8]], "symbols": "S Mo S S Mo S S Mo S S Mo S S Mo S S Mo S S Mo S S Mo S S Mo S S Mo S S Mo S S Mo S S Mo S S Mo S S Mo S S Mo S S Mo S S Mo S S Mo S S Mo S O V O O Mo O O O O V O O V O O Mo O O O O V O O V O O Mo O O O O V O O V O O Mo O O O O V O O V O O Mo O O O O V O O V O O Mo O O O O V O O V O O Mo O O O O V O O V O O Mo O O O O V O O V O O Mo O O O O V O", "substrate_atoms": 60, "positions_from_the_learned_potential_A": [[-4.77, 0.93, 6.57], [-4.77, 2.76, 8.13], [-4.77, 0.93, 9.68], [-6.36, 0.0, 12.71], [-6.36, 1.83, 14.27], [-6.36, 0.0, 15.82], [-6.36, 1.83, 18.92], [-4.77, 0.92, 20.47], [-6.36, 1.83, 22.03], [-4.76, 0.9, 25.03], [-4.76, 2.73, 26.58], [-4.75, 0.9, 28.13], [-1.59, 0.93, 6.57], [-1.59, 2.76, 8.13], [-1.59, 0.93, 9.68], [-3.18, 0.0, 12.71], [-3.18, 1.83, 14.27], [-3.18, 0.0, 15.82], [-3.18, 1.83, 18.92], [-1.59, 0.92, 20.47], [-3.18, 1.83, 22.03], [-1.57, 0.9, 25.03], [-1.58, 2.73, 26.59], [-1.59, 0.9, 28.14], [-3.18, 3.68, 6.57], [-3.18, 0.01, 8.13], [-3.18, 3.68, 9.68], [-4.77, 2.75, 12.71], [-4.77, -0.92, 14.27], [-4.77, 2.75, 15.82], [-4.77, -0.92, 18.92], [-3.18, 3.67, 20.47], [-4.77, -0.92, 22.03], [-3.17, 3.65, 25.03], [-3.17, -0.02, 26.58], [-3.17, 3.65, 28.13], [-6.36, -1.83, 6.57], [-6.36, 0.01, 8.13], [-6.36, -1.82, 9.68], [-0.0, 0.0, 12.71], [-0.0, 1.83, 14.27], [-7.94, -2.75, 15.82], [-0.0, 1.83, 18.92], [-6.36, -1.83, 20.47], [-7.94, -0.92, 22.03], [-6.35, -1.85, 25.04], [-6.35, -0.01, 26.59], [-6.34, -1.84, 28.14], [-0.0, 3.68, 6.57], [-0.0, 0.01, 8.13], [-0.0, 3.68, 9.68], [-1.59, 2.75, 12.71], [-1.59, 4.59, 14.27], [-1.59, 2.75, 15.82], [-1.59, 4.59, 18.92], [-0.0, 3.67, 20.47], [-1.59, 4.59, 22.03], [-7.94, 0.91, 25.04], [-7.94, 2.74, 26.6], [-7.94, 0.9, 28.15], [-2.49, 3.57, 58.22], [-3.44, -0.62, 57.9], [-2.49, 0.69, 58.23], [-0.96, 2.14, 56.16], [-0.56, 2.14, 54.3], [-2.14, 0.74, 54.31], [-2.14, 3.53, 54.3], [-3.59, -0.62, 52.46], [-2.3, 0.81, 50.69], [-0.62, 2.26, 50.71], [-2.26, 3.61, 50.35], [-0.94, 2.24, 48.73], [-1.95, 3.64, 48.37], [-3.63, 2.19, 48.39], [-2.27, 3.5, 46.63], [-1.93, 3.51, 44.77], [-3.53, 2.15, 44.76], [-0.86, 2.15, 44.77], [-2.27, 3.5, 42.9], [-3.62, 2.18, 41.14], [-1.95, 3.64, 41.16], [-0.94, 2.24, 40.8], [-2.26, 3.61, 39.18], [-3.27, -0.49, 38.82], [-2.3, 0.81, 38.84], [-0.94, 2.13, 37.08], [-0.57, 2.16, 35.29], [-2.09, 0.69, 35.33], [-2.19, 3.48, 35.27], [-3.37, -0.62, 33.33], [-3.15, -0.03, 30.72], [-1.04, 2.43, 31.81], [-2.72, 2.84, 31.34], [-7.78, -1.93, 58.22], [-0.8, 2.13, 57.9], [-7.78, 0.69, 58.23], [-6.25, 2.14, 56.16], [-5.86, 2.14, 54.3], [-7.43, 0.74, 54.31], [-7.44, -1.98, 54.3], [-0.94, 2.13, 52.46], [-7.59, 0.81, 50.69], [-5.92, 2.26, 50.71], [-7.56, -1.89, 50.35], [-6.23, 2.24, 48.73], [-7.24, -1.87, 48.37], [-0.98, 4.94, 48.39], [-7.56, -2.0, 46.63], [-7.22, -1.99, 44.77], [-0.88, 4.9, 44.76], [-6.16, 2.15, 44.77], [-7.56, -2.0, 42.9], [-0.97, 4.94, 41.14], [-7.24, -1.87, 41.16], [-6.23, 2.24, 40.8], [-7.56, -1.89, 39.18], [-0.62, 2.26, 38.82], [-7.6, 0.81, 38.84], [-6.24, 2.13, 37.08], [-5.87, 2.12, 35.19], [-7.53, 0.84, 35.14], [-7.35, -1.86, 35.26], [-1.12, 1.97, 33.45], [-0.25, 3.83, 31.78], [-6.62, 2.85, 31.66], [-0.09, 1.1, 31.1], [-5.14, 0.82, 58.22], [-6.09, 2.13, 57.9], [-5.14, 3.44, 58.23], [-3.6, -0.62, 56.16], [-3.21, -0.62, 54.3], [-4.79, 3.49, 54.31], [-4.79, 0.78, 54.3], [-6.24, 2.13, 52.46], [-4.95, 3.56, 50.69], [-3.27, -0.49, 50.71], [-4.91, 0.86, 50.35], [-3.58, -0.51, 48.73], [-4.59, 0.88, 48.37], [-6.28, -0.56, 48.39], [-4.91, 0.75, 46.63], [-4.58, 0.76, 44.77], [-6.18, -0.6, 44.76], [-3.51, -0.6, 44.77], [-4.91, 0.75, 42.9], [-6.27, -0.57, 41.14], [-4.59, 0.89, 41.16], [-3.59, -0.51, 40.8], [-4.91, 0.86, 39.18], [-5.92, 2.26, 38.82], [-4.95, 3.56, 38.84], [-3.59, -0.62, 37.08], [-3.2, -0.62, 35.25], [-4.76, 3.44, 35.18], [-4.84, 0.72, 35.14], [-6.29, 2.25, 33.33], [-5.39, -1.37, 31.57], [-3.64, -1.17, 31.7], [-6.08, 1.85, 30.55]], "relaxed_positions_A": [[-4.77, 0.93, 6.57], [-4.77, 2.76, 8.13], [-4.77, 0.93, 9.68], [-6.36, 0.0, 12.71], [-6.36, 1.83, 14.27], [-6.36, 0.0, 15.82], [-6.36, 1.83, 18.92], [-4.77, 0.92, 20.47], [-6.36, 1.83, 22.03], [-4.77, 0.91, 25.03], [-4.77, 2.74, 26.58], [-4.76, 0.91, 28.13], [-1.59, 0.93, 6.57], [-1.59, 2.76, 8.13], [-1.59, 0.93, 9.68], [-3.18, 0.0, 12.71], [-3.18, 1.83, 14.27], [-3.18, 0.0, 15.82], [-3.18, 1.83, 18.92], [-1.59, 0.92, 20.47], [-3.18, 1.83, 22.03], [-1.59, 0.91, 25.03], [-1.59, 2.74, 26.58], [-1.6, 0.91, 28.14], [-3.18, 3.68, 6.57], [-3.18, 0.01, 8.13], [-3.18, 3.68, 9.68], [-4.77, 2.75, 12.71], [-4.77, -0.92, 14.27], [-4.77, 2.75, 15.82], [-4.77, -0.92, 18.92], [-3.18, 3.67, 20.47], [-4.77, -0.92, 22.03], [-3.18, 3.66, 25.03], [-3.18, -0.01, 26.58], [-3.19, 3.66, 28.13], [-6.36, -1.83, 6.57], [-6.36, 0.01, 8.13], [-6.36, -1.82, 9.68], [0.0, 0.0, 12.71], [0.0, 1.83, 14.27], [-7.94, -2.75, 15.82], [0.0, 1.83, 18.92], [-6.36, -1.83, 20.47], [-7.94, -0.92, 22.03], [-6.36, -1.84, 25.03], [-6.36, -0.0, 26.58], [-6.35, -1.83, 28.13], [-0.0, 3.68, 6.57], [-0.0, 0.01, 8.13], [-0.0, 3.68, 9.68], [-1.59, 2.75, 12.71], [-1.59, 4.59, 14.27], [-1.59, 2.75, 15.82], [-1.59, 4.59, 18.92], [0.0, 3.67, 20.47], [-1.59, 4.59, 22.03], [-7.95, 0.91, 25.04], [-7.95, 2.74, 26.59], [-7.95, 0.9, 28.14], [-2.46, 3.57, 58.27], [-3.42, -0.63, 57.95], [-2.46, 0.68, 58.28], [-0.93, 2.13, 56.21], [-0.53, 2.13, 54.35], [-2.11, 0.73, 54.36], [-2.11, 3.52, 54.35], [-3.56, -0.63, 52.5], [-2.27, 0.8, 50.74], [-0.6, 2.25, 50.76], [-2.23, 3.61, 50.4], [-0.91, 2.23, 48.78], [-1.92, 3.63, 48.42], [-3.6, 2.18, 48.44], [-2.24, 3.5, 46.68], [-1.9, 3.5, 44.82], [-3.51, 2.14, 44.81], [-0.84, 2.14, 44.82], [-2.24, 3.5, 42.95], [-3.6, 2.18, 41.19], [-1.92, 3.63, 41.21], [-0.91, 2.23, 40.84], [-2.23, 3.61, 39.23], [-3.24, -0.5, 38.87], [-2.28, 0.8, 38.89], [-0.92, 2.12, 37.12], [-0.55, 2.12, 35.32], [-2.12, 0.74, 35.35], [-2.11, 3.52, 35.33], [-3.35, -0.63, 33.38], [-3.28, -0.01, 30.77], [-1.01, 2.51, 31.84], [-2.67, 2.86, 31.36], [-7.76, -1.94, 58.27], [-0.77, 2.12, 57.95], [-7.76, 0.68, 58.28], [-6.23, 2.13, 56.21], [-5.83, 2.13, 54.35], [-7.41, 0.73, 54.36], [-7.41, -1.98, 54.35], [-0.92, 2.12, 52.5], [-7.57, 0.8, 50.74], [-5.89, 2.25, 50.76], [-7.53, -1.9, 50.4], [-6.21, 2.23, 48.78], [-7.21, -1.88, 48.42], [-0.95, 4.93, 48.44], [-7.54, -2.01, 46.68], [-7.2, -2.0, 44.82], [-0.86, 4.9, 44.81], [-6.13, 2.14, 44.82], [-7.54, -2.01, 42.95], [-0.95, 4.93, 41.19], [-7.22, -1.87, 41.21], [-6.21, 2.23, 40.84], [-7.53, -1.9, 39.23], [-0.59, 2.25, 38.87], [-7.57, 0.8, 38.89], [-6.21, 2.12, 37.12], [-5.85, 2.11, 35.22], [-7.46, 0.76, 35.2], [-7.38, -1.95, 35.29], [-1.09, 2.02, 33.48], [-0.25, 3.95, 31.84], [-6.68, 2.78, 31.71], [-0.08, 1.17, 31.15], [-5.11, 0.81, 58.27], [-6.06, 2.12, 57.95], [-5.11, 3.43, 58.28], [-3.58, -0.62, 56.21], [-3.18, -0.62, 54.35], [-4.76, 3.48, 54.36], [-4.76, 0.77, 54.35], [-6.21, 2.12, 52.5], [-4.92, 3.55, 50.74], [-3.24, -0.5, 50.76], [-4.88, 0.85, 50.4], [-3.56, -0.52, 48.78], [-4.57, 0.88, 48.42], [-6.25, -0.57, 48.44], [-4.89, 0.74, 46.68], [-4.55, 0.75, 44.82], [-6.15, -0.61, 44.81], [-3.49, -0.61, 44.82], [-4.89, 0.74, 42.95], [-6.24, -0.58, 41.19], [-4.57, 0.88, 41.21], [-3.56, -0.52, 40.84], [-4.88, 0.85, 39.23], [-5.89, 2.25, 38.87], [-4.92, 3.56, 38.89], [-3.56, -0.63, 37.12], [-3.18, -0.62, 35.29], [-4.73, 3.43, 35.21], [-4.81, 0.7, 35.2], [-6.26, 2.2, 33.38], [-5.41, -1.45, 31.68], [-3.67, -1.18, 31.75], [-6.1, 1.84, 30.59]], "largest_force_eV_per_A": 0.02}, "notes_on_the_results": {"warnings": ["The slab of V₂MoO₈ carries a field, by which its levels are put 0.23 eV higher at the interface than in its middle. The values are less sure for that.", "In the slab of V₂MoO₈, the elements' potentials have shifted from the bulk's by amounts that differ by 0.35 eV, and their mean places its edges.", "In r²SCAN's narrower gaps the two crystals' bands overlap, so charge that passes between them may make the offsets too small.", "The joined cell has rearranged, moving an atom of O in V₂MoO₈ by 1.7 Å, and another search could end elsewhere.", "Alone, the slab of V₂MoO₈ has rearranged, moving an atom of O by 1.9 Å, much as in the joined cell. Its bare levels are that slab's, and the work is measured against it."]}, "run_times": ["structure search with the learned potential PET-MAD and D3 (159 atoms): 517 s on 16 vCPUs (AMD EPYC).", "r²SCAN+rVV10 potentials and edges of a bulk crystal in our DFT code, 2 runs (3 to 11 atoms): 9 to 14 s each on 16 vCPUs (AMD EPYC, Intel Xeon).", "HSE06 band edges of a bulk crystal in our DFT code, 2 runs (3 to 11 atoms): 17 to 19 s each on 16 vCPUs (AMD EPYC, Intel Xeon).", "r²SCAN+rVV10 relaxation of a slab in our DFT code, 3 runs (60 to 159 atoms): 24 to 356 s each on 16 vCPUs (AMD EPYC).", "r²SCAN+rVV10 single point of a slab in our DFT code, 3 runs (60 to 159 atoms): 32 to 296 s each on 16 vCPUs (AMD EPYC)."]}